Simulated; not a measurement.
{"formula": "SrCu4S3", "space_group": "Cmcm", "property": "elastic stiffness", "method": {"name": "r²SCAN, from the stresses under small strains with the atoms relaxed, at 0 K", "program": "dft", "known_error": "In our tests of r²SCAN on semiconductors and insulators without moments, the bulk modulus was typically 6% from the measured one (167 crystals), and the shear modulus 4%, mostly too high (57). The strained cells have tetrahedra with Blöchl's correction."}, "notes": ["The remaining notes are on the crystal's structure and ground state.", "r²SCAN puts Cu's and Ag's filled d levels too high, so such a compound's gap is typically 0.6 to 1.1 eV too narrow, and can close."], "caution": "Some of these results are doubtful; see the notes after them.", "structure": {"cell": {"a": 3.881, "b": 14.119, "c": 9.963}, "sites": [["Sr", "4c", 0, 0.2443, 0.25], ["Cu", "8f", 0, 0.0018, 0.6263], ["Cu", "8f", 0, 0.4055, 0.5168], ["S", "4c", 0, 0.5666, 0.25], ["S", "8f", 0, 0.1549, 0.5595]], "relaxed_in": "r²SCAN", "starting_structure": "a guess, made by putting other elements into another crystal's structure, and relaxing or resizing it with learned potentials"}, "values": {"bulk_modulus_GPa": null, "shear_modulus_GPa": null, "young_modulus_GPa": null, "poisson_ratio": null, "elastically_stable": null, "elastic_constants_GPa": null, "density_g_per_cm3": 5.33}, "ground_state": {"method": "r²SCAN", "program": "dft", "energy_above_hull_meV_per_atom": 32, "magnetic_order": "none"}, "notes_on_the_results": {"notes": ["A strain of about 1% moves atoms by up to 0.18 Å, too far for the stresses to be taken as linear in it, so there are no reliable elastic constants. The crystal is very soft along that motion, or unstable. Atoms of the site Cu1, counting that element's sites in the structure's order, move furthest, one of them roughly along a, under the strain ε₂ = +1%, ε₅ = −1.5% (x along a and y in the plane of a and b).", "A linear fit to the stresses all the same gives, in GPa, C₁₁ = 154, C₁₂ = 53.9, C₁₃ = 41.8, C₂₂ = 88.0, C₂₃ = 55.4, C₃₃ = 110, C₄₄ = 17.3, C₅₅ = −41.5, C₆₆ = 25.3 (atoms relaxed under strains of about 1%, x along a and y in the plane of a and b). By those the crystal would be mechanically unstable, but such a fit can't show that it is. These numbers may be far off, and don't count as results."]}, "run_times": {"this_property": ["r²SCAN relaxation in a fixed cell for the elastic constants, 6 runs (16 atoms, 1,792 k-points): from 81 s (4 steps) to 2.6 min (6 steps) on 16 vCPUs (AMD EPYC), summing to 12 min."]}}